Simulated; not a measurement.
{"formula": "NaRa3PdO6", "space_group": "R-3c", "property": "orbital make-up of the electronic states", "method": {"name": "r²SCAN, with Löwdin's projections of the states", "program": "our DFT code", "known_error": "In our tests on 61 crystals, our DFT code and VASP agreed within 0.05 eV on a centre and 1 point on a share nine times in ten, but another choice of orbitals often changes a share by 10 to 60% of itself, and typically moves a centre by 0.1 eV, or by 0.3 for an early metal's d and 0.7 for a metal's p."}, "notes": ["Our DFT code projects the states on free atoms' orbitals, made orthogonal by Löwdin's method, and our own script averages over energy, so counts and shares are approximate.", "A shell's centre is the mean energy of the middle 80% of its filled states, over all its element's atoms, and its marks are the means around their 10% and 90% points. Its count includes its share of the bonds, so a formally empty shell has one too.", "What a shell has below the lowest energy that is counted, as in the 2s bands of N, O and F, is left out, so its count can be short.", "Energies are from the Fermi level, and states are counted down to −12 eV. A shell may have gaps between its marks, so its centre is a mean and needn't be a level. Weight in a distant band can pull a mark far out, and the centre too.", "Densities of states are of both spins, and are converged to about 5%, except beside narrow peaks and in dips. Those at the Fermi level are averaged over about 0.1 eV, so beside a steep edge they take in its tail.", "The rest of the states lies in shells that aren't named, such as most elements' outer s, or in no orbital, as between the atoms. Most metals' empty p shells aren't projected on, so their neighbours' counts and shares take in part of that weight.", "The empty d shell of Ra is projected on for the shares, and not for the counts.", "The d shell of Ra is wide enough to take in part of the neighbours' states, so its weight at the Fermi level can be too high.", "The values leave out spin–orbit coupling.", "The remaining notes are on the crystal's structure and ground state.", "Nearly all the compounds of Ra from which the hull is built are copies of like elements' compounds, so a missing competing phase is likelier than usual.", "Without a U, r²SCAN can turn an insulating oxide or halide with moments into a metal.", "r²SCAN can give a metal moments that are too large, or that the real one lacks, and can choose the wrong order."], "caution": "The crystal's structure or ground state is in some doubt; see the notes after the results.", "values": {"filled_shells": {"Pd 4d": {"electrons_per_atom": 7.8, "centre_eV": -3.95, "lower_mark_eV": -4.9, "upper_mark_eV": -0.5}, "O 2p": {"electrons_per_atom": 5.2, "centre_eV": -1.65, "lower_mark_eV": -4.5, "upper_mark_eV": -0.4}}, "states_at_the_fermi_level_per_eV_per_atom": 0.54, "mean_states_per_eV_per_atom_in_ranges_from_the_fermi_level": {"−1.5 to 0 eV": 1.21, "−0.3 to 0 eV": 0.74, "0 to 0.3 eV": 0.3, "0 to 1.5 eV": 0.06}, "shares_at_the_fermi_level_percent": {"O 2p": 67, "Pd 4d": 23, "Ra 6d": 3, "the rest": 6}, "states_at_the_fermi_level_per_eV_per_atom_of_its_element": {"Ra 6d": 0.068, "Pd 4d": 1.39, "O 2p": 0.67}}, "structure": {"cell": {"a": 10.347, "c": 12.099}, "sites": [["Na", "6a", 0, 0, 0.25], ["Ra", "18e", 0.3586, 0, 0.25], ["Pd", "6b", 0, 0, 0], ["O", "36f", 0.0166, 0.1651, 0.4007]], "relaxed_in": "r²SCAN", "starting_structure": "a guess, made by putting other elements into another crystal's structure, with its cell estimated from like compounds, by learned potentials and a fit to DFT's volumes"}, "ground_state": {"method": "r²SCAN", "program": "our DFT code", "energy_above_hull_meV_per_atom": 0, "magnetic_order": "ferromagnetic"}, "notes_on_the_results": {"notes": ["Within 1.5 eV of the Fermi level the density of states, per eV and atom and averaged over about 0.1 eV, is highest (1.56) at −0.65 eV. It stays above half of that from −1.63 to −0.18 eV, which reaches beyond those 1.5 eV. Within 1.5 eV of the Fermi level it is lowest (0.000) at +1.25 eV.", "The remaining notes are on the crystal's structure and ground state.", "The Pd ions lie on a symmetry axis and, by a rough count from the net moment, may have their d level partly filled. Uniform strains that split it led to no clearly lower state, but no run started from a Jahn–Teller distortion that alternates from ion to ion. So r²SCAN could have missed a gap that needs such a distortion, or an order of the orbitals or charges.", "The ground state's Fermi level lies about 0.2 eV below a gap of about 2.1 eV, with 2 holes between them for every 22 atoms."]}, "run_times": {"this_property": ["Our DFT code, r²SCAN single point with density of states, 2 runs (22 atoms, 5×5×5 k-mesh, 9×9×9 k-mesh for the density of states, spin-polarised): 2.5 to 3.1 min each on 16 vCPUs (Intel Xeon).", "Of these, the runs added for the analysis of the shells (methods run: r²SCAN) used 50 vCPU-minutes.", "Of these, the runs added for the analysis of the Fermi level (methods run: r²SCAN) used 40 vCPU-minutes.", "A calculation may also rest on runs that weren't added for it."]}}